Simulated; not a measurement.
{"series": "The 180° wall on (11-20), the armchair inversion boundary, in bulk SiC that is strained across its polar axis", "what_changes": "the biaxial strain", "about": "These values are gathered from the members' own records, and the series may have further members that aren't given here. A pair of members is compared in the methods that have both. The methods disagree on it if two put it in opposite orders, each by more than any stated margin, and it's otherwise too close to tell if one is within that margin. Signs are counted likewise. A percentage is null where the mean size is within the margin. Agreement between methods doesn't show that they're right.", "quantities": [{"quantity": "the wall's energy, in mJ/m²", "methods_and_checks": ["Plane-wave PAW DFT at 0 K in the DFT code. r²SCAN+rVV10, r²SCAN and PBEsol each have their own structures, and the LDA and HSE06 are single points on the first's, scaled to their own lattices. No directly measured wall energy was found to check these against."], "members": [{"member": "−4%", "r²SCAN+rVV10": 658.7, "r²SCAN": 635.6, "PBEsol": 661.9, "LDA": 685.1, "HSE06": 669.2}, {"member": "−2%", "r²SCAN+rVV10": 604.6, "r²SCAN": 583.6, "PBEsol": 604.2, "LDA": 626.0, "HSE06": 612.2}, {"member": "0%", "r²SCAN+rVV10": 548.7, "r²SCAN": 529.8, "PBEsol": 544.7, "LDA": 564.8, "HSE06": 553.7}, {"member": "+2%", "r²SCAN+rVV10": 494.9, "r²SCAN": 477.8, "PBEsol": 487.1, "LDA": 505.7, "HSE06": 497.8}, {"member": "+4%", "r²SCAN+rVV10": 443.7, "r²SCAN": 428.3, "PBEsol": 432.4, "LDA": 449.9, "HSE06": 444.3}], "agreement": {"margin": 2.0, "all methods": {"on_each_member's_sign": {"agree": 5, "disagree": 0}, "on_each_pair's_order": {"agree": 10, "disagree": 0}}, "r²SCAN against r²SCAN+rVV10": {"on_each_member's_sign": {"agree": 5, "disagree": 0}, "on_each_pair's_order": {"agree": 10, "disagree": 0}, "mean_difference": -19.1, "mean_absolute_difference_as_percent_of_the_mean_size": 3.5, "mean_absolute_difference_in_changes_between_members_as_percent_of_their_mean_size": 3.6}, "PBEsol against r²SCAN+rVV10": {"on_each_member's_sign": {"agree": 5, "disagree": 0}, "on_each_pair's_order": {"agree": 10, "disagree": 0}, "mean_difference": -4.06, "mean_absolute_difference_as_percent_of_the_mean_size": 1.0, "mean_absolute_difference_in_changes_between_members_as_percent_of_their_mean_size": 6.7}, "LDA against r²SCAN+rVV10": {"on_each_member's_sign": {"agree": 5, "disagree": 0}, "on_each_pair's_order": {"agree": 10, "disagree": 0}, "mean_difference": 16.2, "mean_absolute_difference_as_percent_of_the_mean_size": 2.9, "mean_absolute_difference_in_changes_between_members_as_percent_of_their_mean_size": 9.4}, "HSE06 against r²SCAN+rVV10": {"on_each_member's_sign": {"agree": 5, "disagree": 0}, "on_each_pair's_order": {"agree": 10, "disagree": 0}, "mean_difference": 5.32, "mean_absolute_difference_as_percent_of_the_mean_size": 1.0, "mean_absolute_difference_in_changes_between_members_as_percent_of_their_mean_size": 4.5}}}, {"quantity": "the barrier to one step of the whole wall, in mJ/m²", "methods_and_checks": ["Plane-wave PAW DFT at 0 K in the DFT code. r²SCAN+rVV10, r²SCAN and PBEsol each have their own structures, and the LDA and HSE06 are single points on the first's, scaled to their own lattices. These barriers are for a periodic cell, and none has been checked against a measurement. In AlN eight defects' effects on one changed by 100% of their mean size, on average, in a cell of twice the area."], "members": [{"member": "−4%", "r²SCAN+rVV10": 728.8, "r²SCAN": 727.6, "PBEsol": 688.7, "LDA": 711.6, "HSE06": 740.4}, {"member": "−2%", "r²SCAN+rVV10": 647.7, "r²SCAN": 647.7, "PBEsol": 606.8, "LDA": 626.3, "HSE06": 658.4}, {"member": "0%", "r²SCAN+rVV10": 586.2, "r²SCAN": 587.3, "PBEsol": 543.9, "LDA": 561.3, "HSE06": 596.0}, {"member": "+2%", "r²SCAN+rVV10": 538.9, "r²SCAN": 540.9, "PBEsol": 495.4, "LDA": 510.7, "HSE06": 547.9}, {"member": "+4%", "r²SCAN+rVV10": 502.4, "r²SCAN": 505.3, "PBEsol": 457.9, "LDA": 471.2, "HSE06": 511.1}], "agreement": {"margin": 2.0, "all methods": {"on_each_member's_sign": {"agree": 5, "disagree": 0}, "on_each_pair's_order": {"agree": 10, "disagree": 0}}, "r²SCAN against r²SCAN+rVV10": {"on_each_member's_sign": {"agree": 5, "disagree": 0}, "on_each_pair's_order": {"agree": 10, "disagree": 0}, "mean_difference": 0.96, "mean_absolute_difference_as_percent_of_the_mean_size": 0.2, "mean_absolute_difference_in_changes_between_members_as_percent_of_their_mean_size": 1.8}, "PBEsol against r²SCAN+rVV10": {"on_each_member's_sign": {"agree": 5, "disagree": 0}, "on_each_pair's_order": {"agree": 10, "disagree": 0}, "mean_difference": -42.3, "mean_absolute_difference_as_percent_of_the_mean_size": 7.0, "mean_absolute_difference_in_changes_between_members_as_percent_of_their_mean_size": 2.0}, "LDA against r²SCAN+rVV10": {"on_each_member's_sign": {"agree": 5, "disagree": 0}, "on_each_pair's_order": {"agree": 10, "disagree": 0}, "mean_difference": -24.6, "mean_absolute_difference_as_percent_of_the_mean_size": 4.1, "mean_absolute_difference_in_changes_between_members_as_percent_of_their_mean_size": 6.2}, "HSE06 against r²SCAN+rVV10": {"on_each_member's_sign": {"agree": 5, "disagree": 0}, "on_each_pair's_order": {"agree": 10, "disagree": 0}, "mean_difference": 9.96, "mean_absolute_difference_as_percent_of_the_mean_size": 1.7, "mean_absolute_difference_in_changes_between_members_as_percent_of_their_mean_size": 1.3}}}]}